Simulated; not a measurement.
{"subject": "Diffusion of Th along the Σ5 (001) twist boundary of Ir (fcc)", "series": ["Solutes and the host's own atoms diffusing along the Σ5 (001) twist boundary of Ir (fcc), in which the moving element changes", "Diffusion of Th along grain boundaries of Ir (fcc), in which the boundary changes", "Diffusion of Th along the Σ5 (001) twist boundary of metals, in which the host changes"], "method": "Plane-wave PAW r²SCAN, at a cutoff of 570 eV, with no spin–orbit coupling, zero-point energy, tunnelling or entropy. The periodic cell has 140 sites and one defect, 8.6 Å from its images. Its size is fixed, as are the atoms at its second boundary, 13.7 Å away. The perfect crystal's cell has 108 sites, and meshes that are about as dense. A learned potential proposed the defect's forms and the hops between them, some of several atoms at once, within about 4.5 Å of the boundary. An optimiser of ours then relaxed on r²SCAN's forces the forms that might be lowest, and the forms and saddles of the lowest routes, aiming at 0.03 eV/Å, on 5 k-points and with a Gaussian smearing of 0.25 eV. Those runs had no spin. It passed by those of the host's hops that the potential, corrected by the case's DFT results, put about 0.3 eV or more under their route's top. For some lesser hop it found only a path that stays under the route's top, and no saddle. Hops in which atoms pass from site to site in a ring round the cell were left out. Each relaxed hop was traced from end to end, in steps that move no atom by more than about 1 Å, so a short one may have no points but its ends and its top. No frequencies were calculated. Each energy is a single point on 28 k-points, with a search for lower electronic states, extrapolated from a smearing of 0.15 eV. There the program solves a few k-points and interpolates to the rest, and the search's trials take a coarser mesh. The other methods are such single points on r²SCAN's deciding structures, on 28 k-points, scaled to their own volume of Ir: PBEsol (330 eV, lengths × 0.9959) and RPBE (330 eV, lengths × 1.011). Lengths, charges and moments are r²SCAN's. A route is a chain of hops that carries Th on without end, at least partly along the named direction, and its migration barrier is its highest point over that defect's lowest form. A guest and its vacancy or extra atom travel together, within about half the cell's width, so routes on which they part are left out. Each activation energy counts from the lowest state in its own cell, so where the boundary binds the mover it can have a higher one than the crystal and still carry more. An activation energy adds the cost of forming that defect from the lowest state of Th in the same cell, with the host's atoms taken from or given to the perfect crystal.", "known_errors": "In random cases without a gap, a second search, twice as hard and on another potential, changed the easiest direction's value by 0.03 eV on average (2% of the mean value), and by over 0.1 eV in 4 of 32, and the other direction's by 0.02 eV on average (1% of the mean value), and by over 0.1 eV in 3 of 32. In tests, mostly of metals' grain boundaries, a new search in a cell of about twice the area changed the easiest direction's value by 0.15 eV on average (8% of the mean value), and by over 0.1 eV in 7 of 12, and the other direction's by 0.13 eV on average (6% of the mean value), and by over 0.1 eV in 3 of 11. One ordered boundary or interface at 0 K isn't a real one, which is more disordered and has many routes.", "lab_check": "This sort missed its lab check, of activation energies in metals. Differences between guests in one metal were off by 0.41 eV, or 148% of their measured size. Differences between metals' self-diffusion were off by 0.50 eV, or 54% of their measured size. Most guests' measurements are of the triple product, which includes segregation, and were compared with the route's top over the guest in the perfect crystal. The median of three of our higher-energy boundaries stood for a polycrystal. Each was taken in its easiest direction, though a real polycrystal needs the harder ones too.", "clean_boundary": {"method": "r²SCAN", "crystal": "fcc", "sigma": 5, "disorientation_deg": 36.87, "energy_J_m2": 1.34, "excess_volume_A": 0.26, "work_of_separation_J_m2": 4.97, "roomiest_hole_radius_A": 2.02, "roomiest_hole_radius_in_the_bulk_A": 1.92, "repeat_in_coincidence_cells": 1, "found_by": "A search of 1,067 trials on interatomic potentials, ranked by the learned PET-MAD, varied the grains' slide, the boundary's number of atoms and its repeat, at the crystal's composition. r²SCAN relaxed the lowest candidates, and this is the lowest of those that ended soundly, or the simplest that ties with it."}, "in_the_perfect_crystal": [{"defect": "Th on a site", "searched": {"PET-MAD": {"starts": 5, "forms": 1}, "r²SCAN": {"forms": 1}}, "forms": [{"form": "A", "Th": {"neighbours_A": {"Ir": [2.81, 2.81, 2.81, 2.81, 2.81, 2.81, 2.81, 2.81, 2.81, 2.81, 2.81, 2.81]}, "next_atom_beyond_those_A": 3.84, "Voronoi_volume_A3": 15.7, "from_the_nearest_Ir_site_A": 0.0, "Bader_charge_e": 1.69}, "over_the_lowest_form_eV": {"r²SCAN": 0.0}}], "lowest_form_over_the_lowest_state_of_Th_here_eV": {"r²SCAN": 0.0, "PBEsol": 0.0, "RPBE": 0.0}}, {"defect": "Th in place of Ir, with one Ir vacancy", "searched": {"PET-MAD": {"starts": 20, "forms": 4, "paths": 8}, "r²SCAN": {"forms": 2, "paths": 2}}, "forms": [{"form": "A", "Th": {"neighbours_A": {"Ir": [2.68, 2.68, 2.69, 2.69, 2.84, 2.85, 3.01, 3.01, 3.01, 3.01, 3.19, 3.48, 3.48]}, "next_atom_beyond_those_A": 3.87, "Voronoi_volume_A3": 18.1, "from_the_nearest_Ir_site_A": 0.49, "Bader_charge_e": 1.76}, "emptiest_Ir_site_before_it_was_emptied": {"neighbours_A": {"Ir": [2.72, 2.72, 2.72, 2.72, 2.72, 2.72, 2.72, 2.72, 2.72, 2.72, 2.72, 2.72]}, "next_atom_beyond_those_A": 3.84, "Voronoi_volume_A3": 14.2}, "nearest_atom_to_that_site_now_A": 2.23, "Th_to_that_A": 2.23, "over_the_lowest_form_eV": {"r²SCAN": 0.0}}, {"form": "B", "Th": {"neighbours_A": {"Ir": [2.81, 2.81, 2.81, 2.81, 2.81, 2.82, 2.82, 2.82, 2.82, 2.82, 2.83, 2.83]}, "next_atom_beyond_those_A": 3.82, "Voronoi_volume_A3": 15.8, "from_the_nearest_Ir_site_A": 0.03, "Bader_charge_e": 1.68}, "emptiest_Ir_site_before_it_was_emptied": {"neighbours_A": {"Ir": [2.72, 2.72, 2.72, 2.72, 2.72, 2.72, 2.72, 2.72, 2.72, 2.72, 2.72, 2.72]}, "next_atom_beyond_those_A": 3.84, "Voronoi_volume_A3": 14.2}, "nearest_atom_to_that_site_now_A": 2.6, "Th_to_that_A": 4.68, "over_the_lowest_form_eV": {"r²SCAN": 1.18}}], "lowest_form_over_the_lowest_state_of_Th_here_eV": {"r²SCAN": 0.45, "PBEsol": 0.73, "RPBE": 0.51}, "main_hops": [{"hop": 1, "between_forms": ["A", "A"], "atoms_that_move_A": [["Th", 1.74]], "Th_at_the_top": {"neighbours_A": {"Ir": [2.58, 2.58, 2.58, 2.58]}, "next_atom_beyond_those_A": 3.07, "Voronoi_volume_A3": 19.2, "Bader_charge_e": 1.76}, "top_over_its_two_ends_eV": {"r²SCAN": [0.26, 0.26]}, "top_over_the_lowest_form_eV": {"r²SCAN": 0.26}}, {"hop": 2, "between_forms": ["A", "B"], "atoms_that_move_A": [["Ir", 2.57]], "Ir_at_the_top": {"neighbours_A": {"Ir": [2.47, 2.48, 2.52, 2.53, 2.87, 2.9, 2.99, 3.06], "Th": [3.1]}, "next_atom_beyond_those_A": 3.52, "Voronoi_volume_A3": 17.7, "Bader_charge_e": -0.05}, "top_over_its_two_ends_eV": {"r²SCAN": [2.54, 1.36]}, "top_over_the_lowest_form_eV": {"r²SCAN": 2.54}}], "lowest_route_in_any_direction": {"hops_in_a_repeat": 7, "repeat_A": 2.72, "highest_hop": 2, "migration_barrier_eV": {"r²SCAN": 2.54, "PBEsol": 2.65, "RPBE": 2.35}}}, {"defect": "Th as an interstitial, or on a site beside an interstitial Ir atom", "not_calculated": "The learned potential put this defect's forms, and any routes that it found, over 1 eV above another's."}], "at_the_boundary": [{"defect": "Th on a site", "searched": {"PET-MAD": {"starts": 36, "forms": 20}, "r²SCAN": {"forms": 2}}, "forms": [{"form": "A", "Th": {"height_A": 0.85, "neighbours_A": {"Ir": [2.85, 2.85, 2.85, 2.85, 2.89, 2.89, 2.9, 2.9, 2.95, 2.95, 2.95, 2.95]}, "next_atom_beyond_those_A": 3.8, "Voronoi_volume_A3": 17.6, "from_the_nearest_Ir_site_A": 0.01, "Bader_charge_e": 1.8}, "over_the_lowest_form_eV": {"r²SCAN": 0.0}}, {"form": "B", "Th": {"height_A": 0.85, "neighbours_A": {"Ir": [2.85, 2.85, 2.85, 2.85, 2.89, 2.89, 2.9, 2.9, 2.95, 2.95, 2.95, 2.96]}, "next_atom_beyond_those_A": 3.8, "Voronoi_volume_A3": 17.6, "from_the_nearest_Ir_site_A": 0.02, "Bader_charge_e": 1.8}, "over_the_lowest_form_eV": {"r²SCAN": 0.03}}], "lowest_form_over_the_lowest_state_of_Th_here_eV": {"r²SCAN": 1.42, "PBEsol": 1.25, "RPBE": 1.21}}, {"defect": "Th in place of Ir, with one Ir vacancy", "searched": {"PET-MAD": {"starts": 292, "forms": 249, "paths": 449}, "r²SCAN": {"forms": 36, "paths": 20, "further_tops_looked_at": 17}}, "forms": [{"form": "A", "Th": {"height_A": 0.0, "neighbours_A": {"Ir": [2.74, 2.74, 2.9, 2.9, 3.14, 3.14, 3.28, 3.28, 3.36, 3.37]}, "next_atom_beyond_those_A": 3.45, "Voronoi_volume_A3": 21.2, "from_the_nearest_Ir_site_A": 1.25, "Bader_charge_e": 1.95}, "emptiest_Ir_site_before_it_was_emptied": {"height_A": 1.17, "neighbours_A": {"Ir": [2.5, 2.66, 2.66, 2.67, 2.67, 2.69, 2.69, 2.74, 2.75, 2.79]}, "next_atom_beyond_those_A": 3.48, "Voronoi_volume_A3": 15.0}, "nearest_atom_to_that_site_now_A": 1.26, "Th_to_that_A": 1.26, "over_the_lowest_form_eV": {"r²SCAN": 0.0}}, {"form": "B", "Th": {"height_A": 0.0, "neighbours_A": {"Ir": [2.73, 2.74, 2.9, 2.9, 3.14, 3.14, 3.28, 3.29, 3.36, 3.36]}, "next_atom_beyond_those_A": 3.46, "Voronoi_volume_A3": 21.2, "from_the_nearest_Ir_site_A": 1.25, "Bader_charge_e": 1.95}, "emptiest_Ir_site_before_it_was_emptied": {"height_A": 1.17, "neighbours_A": {"Ir": [2.51, 2.66, 2.66, 2.67, 2.67, 2.69, 2.69, 2.74, 2.75, 2.78]}, "next_atom_beyond_those_A": 3.48, "Voronoi_volume_A3": 15.0}, "nearest_atom_to_that_site_now_A": 1.26, "Th_to_that_A": 1.26, "over_the_lowest_form_eV": {"r²SCAN": 0.0}}, {"form": "C", "Th": {"height_A": 0.91, "neighbours_A": {"Ir": [2.68, 2.69, 2.71, 2.76, 2.87, 2.99, 3.06, 3.09, 3.2, 3.22, 3.25]}, "next_atom_beyond_those_A": 3.42, "Voronoi_volume_A3": 19.1, "from_the_nearest_Ir_site_A": 0.79, "Bader_charge_e": 1.79}, "emptiest_Ir_site_before_it_was_emptied": {"height_A": 1.17, "neighbours_A": {"Ir": [2.51, 2.66, 2.66, 2.67, 2.67, 2.69, 2.69, 2.74, 2.75, 2.78]}, "next_atom_beyond_those_A": 3.48, "Voronoi_volume_A3": 15.0}, "nearest_atom_to_that_site_now_A": 1.99, "Th_to_that_A": 1.99, "over_the_lowest_form_eV": {"r²SCAN": 2.07}}, {"form": "D", "Th": {"height_A": 0.91, "neighbours_A": {"Ir": [2.68, 2.7, 2.7, 2.76, 2.87, 2.98, 3.06, 3.09, 3.2, 3.21, 3.25, 3.42, 3.5]}, "next_atom_beyond_those_A": 3.93, "Voronoi_volume_A3": 19.1, "from_the_nearest_Ir_site_A": 0.78, "Bader_charge_e": 1.79}, "emptiest_Ir_site_before_it_was_emptied": {"height_A": 1.17, "neighbours_A": {"Ir": [2.5, 2.66, 2.66, 2.67, 2.67, 2.69, 2.69, 2.73, 2.76, 2.79]}, "next_atom_beyond_those_A": 3.48, "Voronoi_volume_A3": 15.0}, "nearest_atom_to_that_site_now_A": 2.0, "Th_to_that_A": 2.0, "over_the_lowest_form_eV": {"r²SCAN": 2.11}}, {"form": "E", "Th": {"height_A": 0.93, "neighbours_A": {"Ir": [2.59, 2.66, 2.7, 2.7]}, "next_atom_beyond_those_A": 2.99, "Voronoi_volume_A3": 20.0, "from_the_nearest_Ir_site_A": 1.18, "Bader_charge_e": 1.82}, "emptiest_Ir_site_before_it_was_emptied": {"height_A": 1.17, "neighbours_A": {"Ir": [2.5, 2.66, 2.66, 2.67, 2.67, 2.69, 2.69, 2.74, 2.75, 2.79]}, "next_atom_beyond_those_A": 3.48, "Voronoi_volume_A3": 15.0}, "nearest_atom_to_that_site_now_A": 1.6, "Th_to_that_A": 1.6, "over_the_lowest_form_eV": {"r²SCAN": 2.2}}, {"form": "F", "Th": {"height_A": 0.92, "neighbours_A": {"Ir": [2.62, 2.65, 2.67, 2.68]}, "next_atom_beyond_those_A": 3.04, "Voronoi_volume_A3": 20.0, "from_the_nearest_Ir_site_A": 1.33, "Bader_charge_e": 1.82}, "emptiest_Ir_site_before_it_was_emptied": {"height_A": 1.17, "neighbours_A": {"Ir": [2.5, 2.66, 2.66, 2.67, 2.67, 2.69, 2.69, 2.73, 2.75, 2.79]}, "next_atom_beyond_those_A": 3.48, "Voronoi_volume_A3": 15.0}, "nearest_atom_to_that_site_now_A": 1.44, "Th_to_that_A": 1.44, "over_the_lowest_form_eV": {"r²SCAN": 2.23}}, {"form": "G", "Th": {"height_A": 0.94, "neighbours_A": {"Ir": [2.56, 2.82, 2.83, 2.86, 2.87, 2.87, 2.91, 2.92, 2.92, 2.93]}, "next_atom_beyond_those_A": 3.25, "Voronoi_volume_A3": 17.6, "from_the_nearest_Ir_site_A": 0.25, "Bader_charge_e": 1.74}, "emptiest_Ir_site_before_it_was_emptied": {"height_A": 0.87, "neighbours_A": {"Ir": [2.75, 2.75, 2.75, 2.75, 2.79, 2.79, 2.79, 2.79, 2.86, 2.86, 2.86, 2.86]}, "next_atom_beyond_those_A": 3.85, "Voronoi_volume_A3": 15.9}, "nearest_atom_to_that_site_now_A": 2.58, "Th_to_that_A": 3.74, "over_the_lowest_form_eV": {"r²SCAN": 3.54}}, {"form": "H", "Th": {"height_A": 0.94, "neighbours_A": {"Ir": [2.56, 2.82, 2.83, 2.85, 2.86, 2.87, 2.92, 2.92, 2.93, 2.93]}, "next_atom_beyond_those_A": 3.25, "Voronoi_volume_A3": 17.6, "from_the_nearest_Ir_site_A": 0.25, "Bader_charge_e": 1.74}, "emptiest_Ir_site_before_it_was_emptied": {"height_A": 0.86, "neighbours_A": {"Ir": [2.75, 2.75, 2.75, 2.76, 2.78, 2.78, 2.79, 2.79, 2.87, 2.87, 2.87, 2.87]}, "next_atom_beyond_those_A": 3.85, "Voronoi_volume_A3": 15.9}, "nearest_atom_to_that_site_now_A": 2.58, "Th_to_that_A": 3.73, "over_the_lowest_form_eV": {"r²SCAN": 3.57}}], "lowest_form_over_the_lowest_state_of_Th_here_eV": {"r²SCAN": 0.0, "PBEsol": 0.0, "RPBE": 0.0}, "main_hops": [{"hop": 1, "between_forms": ["G", "E"], "atoms_that_move_A": [["Ir", 2.73], ["Th", 1.11]], "Th_at_the_top": {"height_A": 0.96, "neighbours_A": {"Ir": [2.56, 2.76, 2.82, 2.86, 2.9, 2.97, 2.99, 3.0, 3.05, 3.13, 3.15]}, "next_atom_beyond_those_A": 3.58, "Voronoi_volume_A3": 18.5, "Bader_charge_e": 1.78}, "top_over_its_two_ends_eV": {"r²SCAN": [0.8, 2.14]}, "top_over_the_lowest_form_eV": {"r²SCAN": 4.35}}, {"hop": 2, "between_forms": ["one that isn't listed", "F"], "atoms_that_move_A": [["Ir", 2.74], ["Th", 1.27]], "Th_at_the_top": {"height_A": 0.95, "neighbours_A": {"Ir": [2.56, 2.76, 2.82, 2.86, 2.91, 2.97, 3.0, 3.01, 3.04, 3.12, 3.15]}, "next_atom_beyond_those_A": 3.59, "Voronoi_volume_A3": 18.5, "Bader_charge_e": 1.77}, "top_over_the_lowest_form_eV": {"r²SCAN": 4.37}}, {"hop": 3, "between_forms": ["H", "F"], "atoms_that_move_A": [["Ir", 2.75], ["Th", 1.38]], "Th_at_the_top": {"height_A": 0.95, "neighbours_A": {"Ir": [2.56, 2.76, 2.82, 2.86, 2.91, 2.97, 3.0, 3.0, 3.05, 3.12, 3.15]}, "next_atom_beyond_those_A": 3.59, "Voronoi_volume_A3": 18.5, "Bader_charge_e": 1.77}, "top_over_its_two_ends_eV": {"r²SCAN": [0.81, 2.15]}, "top_over_the_lowest_form_eV": {"r²SCAN": 4.38}}, {"hop": 4, "between_forms": ["G", "C"], "atoms_that_move_A": [["Ir", 2.68]], "Ir_at_the_top": {"height_A": 1.04, "neighbours_A": {"Ir": [2.37, 2.45, 2.6, 2.69, 2.9], "Th": [2.93]}, "next_atom_beyond_those_A": 3.1, "Voronoi_volume_A3": 19.1, "Bader_charge_e": -0.12}, "top_over_its_two_ends_eV": {"r²SCAN": [0.88, 2.35]}, "top_over_the_lowest_form_eV": {"r²SCAN": 4.43}}, {"hop": 5, "between_forms": ["one that isn't listed", "one that isn't listed"], "atoms_that_move_A": [["Ir", 2.68]], "Ir_at_the_top": {"height_A": 1.04, "neighbours_A": {"Ir": [2.37, 2.45, 2.6, 2.68, 2.9], "Th": [2.93]}, "next_atom_beyond_those_A": 3.08, "Voronoi_volume_A3": 19.0, "Bader_charge_e": -0.12}, "top_over_the_lowest_form_eV": {"r²SCAN": 4.46}}, {"hop": 6, "between_forms": ["H", "D"], "atoms_that_move_A": [["Ir", 2.67]], "Ir_at_the_top": {"height_A": 1.04, "neighbours_A": {"Ir": [2.37, 2.45, 2.6, 2.68, 2.91], "Th": [2.92]}, "next_atom_beyond_those_A": 3.1, "Voronoi_volume_A3": 19.0, "Bader_charge_e": -0.13}, "top_over_its_two_ends_eV": {"r²SCAN": [0.89, 2.35]}, "top_over_the_lowest_form_eV": {"r²SCAN": 4.47}}, {"hop": 7, "between_forms": ["one that isn't listed", "one that isn't listed"], "atoms_that_move_A": [["Ir", 2.67]], "Ir_at_the_top": {"height_A": 1.04, "neighbours_A": {"Ir": [2.37, 2.45, 2.61, 2.68, 2.91], "Th": [2.92]}, "next_atom_beyond_those_A": 3.1, "Voronoi_volume_A3": 19.0, "Bader_charge_e": -0.13}, "top_over_the_lowest_form_eV": {"r²SCAN": 4.48}}], "lowest_route_along_[310]": {"hops_in_a_repeat": 47, "repeat_A": {"[310]": 6.08, "[-130]": 0.0}, "highest_hop": 7, "migration_barrier_eV": {"r²SCAN": 4.48, "PBEsol": 4.65, "RPBE": 4.09}}, "lowest_route_along_[-130]": {"hops_in_a_repeat": 12, "repeat_A": {"[310]": 0.0, "[-130]": 6.08}, "highest_hop": 7, "migration_barrier_eV": {"r²SCAN": 4.48, "PBEsol": 4.65, "RPBE": 4.09}}}, {"defect": "Th as an interstitial, or on a site beside an interstitial Ir atom", "not_calculated": "The learned potential put this defect's forms, and any routes that it found, over 1 eV above another's."}], "result": {"in the perfect crystal": {"carried_in_r²SCAN_by": "Th in place of Ir, with one Ir vacancy", "activation_energy_eV": {"r²SCAN": 3.0, "PBEsol": 3.38, "RPBE": 2.86}}, "along [310]": {"carried_in_r²SCAN_by": "Th in place of Ir, with one Ir vacancy", "activation_energy_eV": {"r²SCAN": 4.48, "PBEsol": 4.65, "RPBE": 4.09}}, "along [-130]": {"carried_in_r²SCAN_by": "Th in place of Ir, with one Ir vacancy", "activation_energy_eV": {"r²SCAN": 4.48, "PBEsol": 4.65, "RPBE": 4.09}}, "segregation_energy_eV_negative_if_bound": {"r²SCAN": -3.64, "PBEsol": -3.45, "RPBE": -3.25}, "easiest_top_over_the_lowest_state_in_the_perfect_crystal_eV": {"r²SCAN": 0.84, "PBEsol": 1.2, "RPBE": 0.84}, "easiest_direction_less_the_perfect_crystal_eV": {"r²SCAN": 1.48, "PBEsol": 1.27, "RPBE": 1.23}, "agreement": "The methods agree on the sign. In r²SCAN, PBEsol and RPBE the activation energy is higher along the boundary. They span 0.25 eV, or 17% of the largest.", "with_the_segregation_energy_counted": {"about": "That difference plus the segregation energy is the change in the activation energy of the flux of Th, while it's dilute and in equilibrium with the perfect crystal. A strongly bound one soon fills its sites, and then gains less.", "easiest_direction_less_the_perfect_crystal_eV": {"r²SCAN": -2.16, "PBEsol": -2.18, "RPBE": -2.02}, "agreement": "The methods agree on the sign. In r²SCAN, PBEsol and RPBE that flux has a lower activation energy along the boundary. They span 0.16 eV, or 7% of the largest."}, "log10_rates": {"about": "The common logarithm of (kT/h) exp(−E/kT), per second, with that activation energy as E. The prefactor is assumed, and entropies and correlation are left out, so it may be off by a few powers of ten.", "at_100_C": {"easiest direction": {"r²SCAN": -47.6, "PBEsol": -49.9, "RPBE": -42.3, "spread": 7.6}, "perfect crystal": {"r²SCAN": -27.6, "PBEsol": -32.8, "RPBE": -25.7, "spread": 7.1}}, "at_400_C": {"easiest direction": {"r²SCAN": -20.4, "PBEsol": -21.7, "RPBE": -17.5, "spread": 4.2}, "perfect crystal": {"r²SCAN": -9.3, "PBEsol": -12.2, "RPBE": -8.3, "spread": 3.9}}}}, "structures": {"of": "Th in place of Ir, with one Ir vacancy, at the boundary, relaxed in r²SCAN", "cell_A": [[6.0794, 6.0794, 0.0], [-6.0794, 6.0794, 0.0], [-1.2228, -2.4329, 27.4378]], "boundary_at_z_A": 13.72, "symbols": "Ir Ir Ir Ir Ir Ir Ir Ir Ir Ir Ir Ir Ir Ir Ir Ir Ir Ir Ir Ir Ir Ir Ir Ir Ir Ir Ir Ir Ir Ir Ir Ir Ir Ir Ir Ir Ir Ir Ir Ir Ir Ir Ir Ir Ir Ir Ir Ir Ir Ir Ir Ir Ir Ir Ir Ir Ir Ir Ir Ir Ir Ir Ir Ir Ir Ir Ir Ir Ir Ir Ir Ir Ir Ir Ir Ir Ir Ir Ir Ir Ir Ir Ir Ir Ir Ir Ir Ir Ir Ir Ir Ir Ir Ir Ir Ir Ir Ir Ir Ir Ir Ir Ir Ir Ir Ir Ir Ir Ir Ir Ir Ir Ir Ir Ir Ir Ir Ir Ir Ir Ir Ir Ir Ir Ir Ir Ir Ir Ir Ir Ir Ir Ir Ir Ir Ir Ir Ir Th", "lowest_form_A": [[-0.0, 0.0, 0.86], [2.44, 1.23, 1.17], [3.64, 4.85, 1.17], [4.85, 2.44, 1.17], [1.23, 3.64, 1.17], [4.26, -0.62, 26.27], [-0.62, 1.84, 26.27], [0.59, -1.84, 26.27], [3.05, 3.05, 26.27], [1.82, 0.61, 26.57], [-0.0, 6.08, 0.86], [2.44, 7.31, 1.17], [3.64, 10.93, 1.17], [4.85, 8.52, 1.17], [1.23, 9.71, 1.17], [4.26, 5.46, 26.27], [-0.62, 7.92, 26.27], [0.59, 4.24, 26.27], [3.05, 9.13, 26.27], [1.82, 6.69, 26.57], [0.61, 1.82, 3.0], [5.48, 4.28, 3.0], [1.82, 5.48, 3.0], [4.28, 0.61, 3.0], [3.05, 3.05, 3.04], [1.22, 3.66, 4.94], [2.46, 1.22, 4.94], [3.66, 4.89, 4.94], [4.89, 2.45, 4.94], [0.02, 0.02, 4.95], [5.48, 4.28, 6.87], [0.65, 1.85, 6.86], [3.07, 3.06, 6.87], [1.85, 5.48, 6.86], [4.3, 0.64, 6.87], [0.02, 0.03, 8.79], [1.25, 3.68, 8.8], [4.9, 2.48, 8.79], [3.67, 4.91, 8.81], [2.47, 1.25, 8.79], [3.1, 3.12, 10.73], [1.86, -0.56, 10.69], [5.48, 4.33, 10.77], [0.66, 1.85, 10.72], [4.32, 0.64, 10.72], [4.91, 2.47, 12.57], [2.55, 1.28, 12.56], [1.26, 3.64, 12.56], [0.2, 0.09, 12.74], [2.95, 2.84, 14.71], [1.75, 0.49, 14.88], [0.58, 4.26, 14.89], [-0.61, 1.78, 14.88], [4.25, -0.63, 14.9], [4.78, 3.64, 16.67], [1.19, 2.38, 16.73], [3.6, 1.17, 16.75], [2.4, -1.28, 16.72], [-0.08, -0.06, 16.71], [3.0, 3.02, 18.64], [4.21, -0.65, 18.67], [0.57, 4.21, 18.65], [-0.65, 1.79, 18.65], [1.79, 0.57, 18.66], [4.83, 3.63, 20.57], [2.4, -1.25, 20.57], [3.61, 1.2, 20.57], [1.18, 2.4, 20.58], [-0.03, -0.03, 20.58], [3.01, 3.02, 22.49], [-0.63, 1.8, 22.5], [0.6, -1.84, 22.5], [4.24, -0.62, 22.5], [1.8, 0.59, 22.51], [4.85, 3.64, 24.4], [2.42, -1.22, 24.44], [3.62, 1.2, 24.44], [1.21, 2.41, 24.44], [-0.0, -0.01, 24.44], [0.61, 7.9, 3.0], [5.48, 10.35, 3.0], [1.82, 11.56, 3.01], [4.28, 6.7, 3.0], [3.05, 9.13, 3.04], [1.22, 9.74, 4.94], [2.45, 7.3, 4.94], [3.66, 10.97, 4.95], [4.89, 8.53, 4.94], [0.02, 6.09, 4.94], [5.48, 10.35, 6.87], [0.65, 7.92, 6.86], [3.05, 9.14, 6.88], [1.85, 11.58, 6.87], [4.28, 6.72, 6.87], [0.03, 6.11, 8.79], [1.24, 9.75, 8.77], [4.91, 8.55, 8.79], [3.69, 10.99, 8.77], [2.46, 7.3, 8.8], [3.06, 9.16, 10.66], [1.86, 5.49, 10.76], [5.52, 10.37, 10.73], [0.63, 7.94, 10.7], [4.28, 6.7, 10.73], [4.86, 8.53, 12.55], [2.43, 7.41, 12.55], [3.67, 10.95, 12.54], [1.26, 9.79, 12.52], [0.06, 6.07, 12.83], [3.04, 9.06, 14.62], [1.71, 6.69, 14.89], [0.57, 10.29, 14.88], [-0.67, 7.86, 14.92], [4.83, 9.68, 16.71], [1.18, 8.49, 16.74], [3.62, 7.25, 16.68], [2.41, 4.84, 16.72], [-0.04, 6.06, 16.78], [3.0, 9.09, 18.65], [4.21, 5.45, 18.63], [0.56, 10.3, 18.65], [-0.64, 7.88, 18.67], [1.81, 6.66, 18.65], [4.85, 9.71, 20.57], [2.41, 4.84, 20.58], [3.63, 7.28, 20.58], [1.18, 8.48, 20.58], [-0.03, 6.06, 20.57], [3.01, 9.1, 22.5], [-0.63, 7.88, 22.5], [0.6, 4.24, 22.5], [4.24, 5.46, 22.5], [1.8, 6.67, 22.5], [4.85, 9.72, 24.4], [2.42, 4.86, 24.43], [3.62, 7.29, 24.44], [1.21, 8.49, 24.44], [-0.0, 6.07, 24.44], [3.91, 5.21, 13.72]], "top_of_the_easiest_route_A": [[-0.0, 0.0, 0.86], [2.44, 1.23, 1.17], [3.64, 4.85, 1.17], [4.85, 2.44, 1.17], [1.23, 3.64, 1.17], [4.26, -0.62, 26.27], [-0.62, 1.84, 26.27], [0.59, -1.84, 26.27], [3.05, 3.05, 26.27], [1.82, 0.61, 26.57], [-0.0, 6.08, 0.86], [2.44, 7.31, 1.17], [3.64, 10.93, 1.17], [4.85, 8.52, 1.17], [1.23, 9.71, 1.17], [4.26, 5.46, 26.27], [-0.62, 7.92, 26.27], [0.59, 4.24, 26.27], [3.05, 9.13, 26.27], [1.82, 6.69, 26.57], [0.59, 1.82, 2.98], [5.46, 4.28, 2.99], [1.8, 5.48, 2.99], [4.26, 0.61, 2.99], [3.03, 3.05, 3.03], [1.18, 3.66, 4.92], [2.41, 1.23, 4.92], [3.62, 4.88, 4.92], [4.85, 2.46, 4.92], [-0.03, 0.02, 4.91], [5.42, 4.3, 6.85], [0.59, 1.84, 6.84], [3.0, 3.07, 6.83], [1.79, 5.48, 6.83], [4.22, 0.65, 6.83], [-0.06, 0.04, 8.79], [1.16, 3.66, 8.76], [4.84, 2.48, 8.75], [3.6, 4.91, 8.78], [2.36, 1.21, 8.73], [3.0, 3.04, 10.56], [1.77, -0.54, 10.73], [5.44, 4.32, 10.7], [0.58, 1.89, 10.78], [4.22, 0.64, 10.68], [4.95, 2.26, 12.58], [2.49, 1.3, 12.57], [0.06, 0.08, 12.81], [3.1, 2.9, 14.9], [1.85, 0.57, 14.9], [0.7, 4.21, 15.03], [-0.54, 1.78, 14.89], [4.33, -0.63, 14.89], [4.93, 3.59, 16.78], [1.27, 2.37, 16.79], [3.73, 1.13, 16.79], [2.49, -1.27, 16.74], [0.1, -0.02, 16.83], [3.09, 3.0, 18.7], [4.29, -0.64, 18.7], [0.65, 4.21, 18.69], [-0.57, 1.8, 18.69], [1.88, 0.57, 18.71], [4.9, 3.63, 20.6], [2.48, -1.24, 20.62], [3.69, 1.2, 20.61], [1.25, 2.4, 20.61], [0.04, -0.03, 20.62], [3.05, 3.03, 22.52], [-0.59, 1.79, 22.52], [0.64, -1.84, 22.52], [4.28, -0.61, 22.53], [1.85, 0.59, 22.53], [4.87, 3.64, 24.41], [2.44, -1.21, 24.45], [3.64, 1.21, 24.45], [1.23, 2.41, 24.45], [0.02, -0.01, 24.46], [0.59, 7.9, 2.99], [5.46, 10.35, 2.99], [1.8, 11.56, 2.99], [4.25, 6.69, 2.99], [3.02, 9.13, 3.03], [1.18, 9.74, 4.91], [2.41, 7.3, 4.92], [3.62, 10.97, 4.92], [4.85, 8.53, 4.92], [-0.02, 6.1, 4.93], [5.42, 10.35, 6.83], [0.58, 7.93, 6.84], [2.99, 9.14, 6.83], [1.77, 11.57, 6.82], [4.23, 6.72, 6.82], [-0.08, 6.13, 8.71], [1.18, 9.76, 8.72], [4.82, 8.54, 8.73], [3.56, 11.0, 8.7], [2.4, 7.32, 8.75], [2.96, 9.16, 10.62], [1.69, 5.51, 10.63], [5.35, 10.37, 10.52], [0.56, 7.94, 10.65], [4.19, 6.74, 10.71], [4.71, 8.52, 12.55], [2.32, 7.43, 12.56], [3.65, 10.98, 12.53], [1.17, 9.79, 12.52], [0.42, 4.34, 12.68], [3.07, 9.1, 14.63], [1.89, 6.64, 14.9], [0.64, 10.32, 14.91], [-0.54, 7.83, 14.91], [4.38, 5.48, 15.04], [4.89, 9.69, 16.75], [1.28, 8.49, 16.74], [3.69, 7.31, 16.78], [2.51, 4.82, 16.79], [0.07, 6.04, 16.77], [3.08, 9.09, 18.7], [4.3, 5.44, 18.69], [0.67, 10.3, 18.69], [-0.55, 7.87, 18.7], [1.88, 6.66, 18.69], [4.9, 9.7, 20.61], [2.47, 4.84, 20.6], [3.68, 7.28, 20.61], [1.24, 8.48, 20.61], [0.04, 6.04, 20.61], [3.05, 9.1, 22.52], [-0.58, 7.88, 22.53], [0.64, 4.23, 22.52], [4.28, 5.46, 22.52], [1.85, 6.67, 22.53], [4.87, 9.72, 24.41], [2.44, 4.87, 24.45], [3.64, 7.28, 24.45], [1.23, 8.49, 24.45], [0.02, 6.07, 24.46], [3.32, 4.68, 12.79]]}, "run_times": ["search for forms and paths on the learned potential PET-MAD, 16 runs (107 to 140 atoms): 3 to 3,549 s each on 8 vCPUs (AMD EPYC, Intel Xeon).", "search for forms and paths on the learned potential PET-MAD, 2 runs (139 to 141 atoms): 6,050 to 8,433 s each on 16 vCPUs (AMD EPYC).", "r²SCAN relaxations of forms, paths and saddles in the DFT code, 67 runs (139 to 140 atoms): 204 to 15,579 s each on 16 vCPUs (AMD EPYC, AMD EPYC 9755, Intel Xeon, Intel Xeon 6975P-C, Intel Xeon Platinum 8375C).", "r²SCAN single point, with a search for lower electronic states, in the DFT code, 17 runs (139 to 140 atoms): 59 to 72 s each on one H100.", "PBEsol stresses of the perfect crystal, for its lattice, in the DFT code (1 atoms): 5 s on 16 vCPUs (AMD EPYC).", "PBEsol single point, with a search for lower electronic states, in the DFT code, 7 runs (139 to 140 atoms): 27 to 36 s each on one H100.", "RPBE stresses of the perfect crystal, for its lattice, in the DFT code (1 atoms): 5 s on 16 vCPUs (AMD EPYC).", "RPBE single point, with a search for lower electronic states, in the DFT code, 7 runs (139 to 140 atoms): 26 to 41 s each on one H100.", "r²SCAN single point, with a search for lower electronic states, in the DFT code, 2 runs (108 to 140 atoms): 49 to 59 s each on one H200.", "PBEsol single point, with a search for lower electronic states, in the DFT code (140 atoms): 21 s on one H200.", "RPBE single point, with a search for lower electronic states, in the DFT code (140 atoms): 24 s on one H200.", "r²SCAN relaxations of forms, paths and saddles in the DFT code, 5 runs (107 to 108 atoms): 714 to 2,849 s each on 8 vCPUs (Intel Xeon).", "r²SCAN single point, with a search for lower electronic states, in the DFT code, 5 runs (107 to 108 atoms): 349 to 756 s each on 16 vCPUs (AMD EPYC, Intel Xeon, Intel Xeon 6975P-C).", "PBEsol single point, with a search for lower electronic states, in the DFT code, 4 runs (107 to 108 atoms): 213 to 287 s each on 8 vCPUs (AMD EPYC, AMD EPYC 9755).", "RPBE single point, with a search for lower electronic states, in the DFT code, 4 runs (107 to 108 atoms): 240 to 926 s each on 8 vCPUs (AMD EPYC, AMD EPYC 9755, Intel Xeon)."]}